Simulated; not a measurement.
{"series": "Defects on a site of Ga in wurtzite GaN, at the charge +1", "what_changes": "the guest", "about": "These values are gathered from the members' own records, and the series may have further members that aren't given here. A pair of members is compared in the methods that have both. The methods disagree on it if two put it in opposite orders, each by more than any stated margin, and it's otherwise too close to tell if one is within that margin. Signs are counted likewise. A percentage is null where the mean size is within the margin. Agreement between methods doesn't show that they're right.", "quantities": [{"quantity": "the relaxation volume with the Fermi level tied to the conduction band's edge, in Å³", "methods_and_checks": ["Plane-wave PAW DFT, from supercells' stresses, with each method on its own lattice. Against measurements, and as a share of their mean size, HSE06 missed the volumes of 12 dopants in Si, Ge, GaAs and diamond by 20% on average, the pressure shifts of 16 levels in Si, Ge, GaAs and InP by 19%, and the traceless dipoles of 6 defects in Si and diamond by 26%, with every clear sign right. Most of those levels' shifts are largely the band's own. No other host was checked, and so no oxide or nitride."], "members": [{"member": "Au on a site of Ga", "HSE06": 14.0, "DD-r²SCAN": 14.0, "r²SCAN": 13.8}, {"member": "B on a site of Ga", "HSE06": -0.3, "DD-r²SCAN": -0.2, "r²SCAN": -0.8}, {"member": "Ca on a site of Ga", "HSE06": 18.4, "DD-r²SCAN": 18.2, "HSEsol": 17.4}, {"member": "Co on a site of Ga", "HSE06": 6.0, "DD-r²SCAN": 6.0, "r²SCAN": 5.7}, {"member": "Cr on a site of Ga", "HSE06": 5.4, "DD-r²SCAN": 5.5, "r²SCAN": 5.4, "HSEsol": 5.2}, {"member": "Cu on a site of Ga", "HSE06": 6.9, "DD-r²SCAN": 6.6, "r²SCAN": 6.0}, {"member": "Ge on a site of Ga", "HSE06": 5.3, "DD-r²SCAN": 5.2, "r²SCAN": 5.2}, {"member": "Hf on a site of Ga", "HSE06": 13.4, "DD-r²SCAN": 13.3, "r²SCAN": 13.1}, {"member": "Hg on a site of Ga", "HSE06": 16.7, "DD-r²SCAN": 16.7, "r²SCAN": 15.5}, {"member": "Ir on a site of Ga", "HSE06": 10.0, "DD-r²SCAN": 10.1, "r²SCAN": 10.1}, {"member": "Mn on a site of Ga", "HSE06": 5.9, "DD-r²SCAN": 6.0, "r²SCAN": 5.6}, {"member": "Mo on a site of Ga", "HSE06": 10.8, "DD-r²SCAN": 10.9, "r²SCAN": 10.8}, {"member": "N on a site of Ga", "HSE06": -1.1, "DD-r²SCAN": -1.7, "r²SCAN": -1.3}, {"member": "Nb on a site of Ga", "HSE06": 12.0, "DD-r²SCAN": 12.1, "r²SCAN": 12.1, "HSEsol": 11.6}, {"member": "Os on a site of Ga", "HSE06": 9.8, "DD-r²SCAN": 9.8, "r²SCAN": 9.9, "HSEsol": 9.4}, {"member": "Pb on a site of Ga", "HSE06": 16.1, "DD-r²SCAN": 16.0, "r²SCAN": 16.4}, {"member": "Pd on a site of Ga", "HSE06": 10.8, "DD-r²SCAN": 10.8, "r²SCAN": 10.9}, {"member": "Pt on a site of Ga", "HSE06": 11.5, "DD-r²SCAN": 11.5, "r²SCAN": 11.6}, {"member": "Re on a site of Ga", "HSE06": 10.3, "DD-r²SCAN": 10.3, "r²SCAN": 10.3, "HSEsol": 9.9}, {"member": "Rh on a site of Ga", "HSE06": 9.2, "DD-r²SCAN": 9.3, "r²SCAN": 9.3}, {"member": "Ru on a site of Ga", "HSE06": 8.8, "DD-r²SCAN": 8.8, "r²SCAN": 8.9}, {"member": "Sb on a site of Ga", "HSE06": 16.2, "DD-r²SCAN": 15.3, "r²SCAN": 17.4, "HSEsol": 15.6}, {"member": "Si on a site of Ga", "HSE06": 1.0, "DD-r²SCAN": 1.1, "r²SCAN": 0.9}, {"member": "Sn on a site of Ga", "HSE06": 12.8, "DD-r²SCAN": 12.7, "r²SCAN": 12.9}, {"member": "Sr on a site of Ga", "HSE06": 22.4, "DD-r²SCAN": 22.3, "r²SCAN": 21.6}, {"member": "Ta on a site of Ga", "HSE06": 12.2, "DD-r²SCAN": 12.1, "HSEsol": 11.7}, {"member": "Tc on a site of Ga", "HSE06": 9.5, "DD-r²SCAN": 9.6, "r²SCAN": 9.6}, {"member": "Ti on a site of Ga", "HSE06": 7.9, "DD-r²SCAN": 7.9, "r²SCAN": 7.9, "HSEsol": 7.6}, {"member": "W on a site of Ga", "HSE06": 11.3, "DD-r²SCAN": 11.3, "r²SCAN": 11.3}, {"member": "Zr on a site of Ga", "HSE06": 13.9, "DD-r²SCAN": 13.9, "r²SCAN": 13.8}, {"member": "a vacancy of Ga", "HSE06": 13.1, "DD-r²SCAN": 12.5, "r²SCAN": 11.6}], "agreement": {"margin": 0.7, "all methods": {"on_each_member's_sign": {"agree": 30, "disagree": 0, "too_close_to_tell": 1}, "on_each_pair's_order": {"agree": 415, "disagree": 1, "too_close_to_tell": 49}}, "DD-r²SCAN against HSE06": {"on_each_member's_sign": {"agree": 30, "disagree": 0, "too_close_to_tell": 1}, "on_each_pair's_order": {"agree": 421, "disagree": 0, "too_close_to_tell": 44}, "mean_difference": -0.0742, "mean_absolute_difference_as_percent_of_the_mean_size": 1.3, "mean_absolute_difference_in_changes_between_members_as_percent_of_their_mean_size": 3.7}, "r²SCAN against HSE06": {"on_each_member's_sign": {"agree": 28, "disagree": 0, "too_close_to_tell": 1}, "on_each_pair's_order": {"agree": 362, "disagree": 0, "too_close_to_tell": 44}, "mean_difference": -0.141, "mean_absolute_difference_as_percent_of_the_mean_size": 3.0, "mean_absolute_difference_in_changes_between_members_as_percent_of_their_mean_size": 8.5}, "HSEsol against HSE06": {"on_each_member's_sign": {"agree": 8, "disagree": 0}, "on_each_pair's_order": {"agree": 26, "disagree": 0, "too_close_to_tell": 2}, "mean_difference": -0.475, "mean_absolute_difference_as_percent_of_the_mean_size": 4.1, "mean_absolute_difference_in_changes_between_members_as_percent_of_their_mean_size": 5.2}}}]}